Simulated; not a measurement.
{"material": "P2₁ HfZrO₄(001) [ferroelectric hafnia (100)] on R-3m Ge₄As₂Te₇(0001)", "family": "junctions of semiconductors and insulators", "design": {"substrate": "Ge4As2Te7", "film": "HfZrO4 P2_1", "fit": 1}, "method": "One abrupt interface between two stoichiometric slabs in vacuum, at 0 K, with the film strained to the substrate. Indices are on the axes of each space group's standard setting. Each crystal was relaxed beforehand in r²SCAN+rVV10 in VASP. The learned potential PET-MAD ranked its faces and endings, and with D3 chose the arrangement, and but for magnetic metals and some other magnets set the film's thinning and inner displacements and each slab's far face, which DFT holds as they are. r²SCAN+rVV10 in our DFT code (PAW, 480 eV, dipole correction) relaxed up to 6 Å on each side of the interface, and the same atoms of each slab alone, for up to three pairs of endings. The values are those of the pair with the highest work of separation less the cost of its two cuts, which is the potential's less what the bare slabs gain in DFT. Band edges are those of the unstrained bulk crystals in HSE06, plus any spin–orbit shift, lined up by the atoms' potentials in each slab's middle, and followed to the interface along any field there. The spin–orbit shifts of Ge₄As₂Te₇ are HSE06's own, on that build. They're how far the whole zone's edges move, against the mean potential, when the coupling is turned on. The spin–orbit shifts of HfZrO₄ are from r²SCAN in VASP.", "check_against_measurements": {"summary": "The valence offsets were compared with published measurements on 103 pairs, whatever face was measured, and the conduction offsets on 40, many of them derived from measured gaps. They were 0.91 and 0.93 eV off (root mean square). Half of the valence offsets were within 0.38 eV, but 19 missed by over 1 eV, and the worst by 3.9 eV. Sorted afterwards, those with a face that is said to be made neutral by a partly filled plane, or with a warning of a field, did no better than predicting no change, and those with a gap of over 6 eV were about 1.2 eV off. The work and the dipole are unchecked. About a fifth of the library was added after this comparison: most of its magnets, ordered alloys and semimetals, every crystal of over 24 atoms, and those with Pr, Nd or a noble gas.", "properties": {"valence offset": {"bar": "missed, with a mean error in a change of 0.92 eV, against a bar of 0.35 and 1.76 for predicting no change", "least_change_taken_as_resolved": "0.95 eV"}, "conduction offset": {"bar": "missed, with a mean error in a change of 0.70 eV, against a bar of 0.35 and 1.42 for predicting no change", "least_change_taken_as_resolved": "0.95 eV"}}}, "known_limit": "Our DFT code often warns that a k-mesh, which is shifted off Γ, lacks the crystal's symmetry. For 107 bulk crystals with that warning, the HSE06 gaps were within 0.1 eV of VASP's. Its effect on the slabs is untested.", "warnings": ["Under this face, HfZrO₄'s ordered cell has planes with unlike shares of Hf and Zr, where a random alloy's are alike. So its bare levels and the values belong to this ordering and ending, and needn't be the alloy's.", "HfZrO₄ is a small ordered cell, which stands for a crystal whose mixed atoms are usually disordered. Its gap and band edges may differ from a random one's by a few tenths of an eV.", "Nothing tests how far the two crystals would react in time, or whether this interface could be grown. Other faces, endings or oxygen contents can give very different values."], "caution": "Some of these results are doubtful; see the notes after them.", "substrate": {"formula": "Ge4As2Te7", "space_group": "R-3m", "lattice_lengths_A": [4.142, 4.142, 70.963], "face": "(0001)", "cells_in_the_ending": 1, "outer_planes_before_relaxing": "Te, As at 1.5 Å", "on_the_relaxed_bare_face": "each element's outermost atom lies at a depth of 0.0 Å for Te, 1.5 Å for As and 5.0 Å for Ge", "hse06_gap_eV": 0.12, "r2scan_rvv10_gap_without_spin_orbit_coupling_eV": 0.11, "spin_orbit_coupling_included": true, "bare_ionisation_energy_eV": 4.47, "bare_electron_affinity_eV": 4.35}, "film": {"formula": "HfZrO4", "space_group": "P2_1", "lattice_lengths_A": [5.039, 5.06, 5.247], "face": "(001)", "cells_in_the_ending": 1, "outer_planes_before_relaxing": "O, O at 0.5 Å, Hf at 1.0 Å, Hf at 1.4 Å (the cut goes through a plane of O₂, and leaves it partly filled, with O)", "on_the_relaxed_bare_face": "each element's outermost atom lies at a depth of 0.0 Å for O, 1.0 Å for Hf and 3.6 Å for Zr", "note": "The lattice lengths are the unstrained crystal's, and the bare levels the strained film's.", "hse06_gap_eV": 5.7, "r2scan_rvv10_gap_without_spin_orbit_coupling_eV": 4.6, "spin_orbit_coupling_included": true, "bare_ionisation_energy_eV": 8.88, "bare_electron_affinity_eV": 3.18}, "fit": "3 cells of HfZrO₄(001) on 5 of Ge₄As₂Te₇(0001), with [110] along [10-10], in 74.3 Å² and 209 atoms; the film is strained by +0.5% and −3.3% in the plane and +1.3% along its normal", "values": {"valence_offset_eV": -4.22, "conduction_offset_eV": 1.36, "work_of_separation_J_per_m2": 0.34, "shortest_distance_across_A": 3.15, "interface_dipole_eV": 0.19, "alignment": "straddling (type I), with the lower conduction edge in Ge₄As₂Te₇ and the higher valence edge in Ge₄As₂Te₇"}, "standard_errors": {}, "definitions": {"valence_offset_eV": "The film's valence edge less the substrate's.", "conduction_offset_eV": "The film's conduction edge less the substrate's.", "work_of_separation_J_per_m2": "The energy to part the interface into two relaxed slabs, with the film still strained.", "shortest_distance_across_A": "The shortest distance between an atom of the substrate and one of the film.", "interface_dipole_eV": "How far joining raises the film's levels against the substrate's, from where a common vacuum level puts them."}, "search": ["the learned potential PET-MAD, with D3's dispersion, relaxed 32 placings of 2 pairs of endings, and has a work of separation of 0.40 J/m² for this one", "Ge₄As₂Te₇ ends, before relaxing and in one cell of its face, in Te, As at 1.5 Å", "HfZrO₄ ends, before relaxing and in one cell of its face, in O, O at 0.5 Å, Hf at 1.0 Å, Hf at 1.4 Å (the cut goes through a plane of O₂, and leaves it partly filled, with O)", "HfZrO₄'s indices are on its ordered cell's axes, and its (001) is the (100) face of its parent ferroelectric hafnia", "HfZrO₄ is chiral, and the search may have laid it in either hand"], "other_endings": ["in the same DFT with HfZrO₄ ending in O, O at 0.5 Å, Zr at 1.1 Å, Zr at 1.4 Å (the cut goes through a plane of O₂, and leaves it partly filled, with O), which ranks 0.58 J/m² behind: valence offset −3.37 eV, conduction offset +2.21 eV, dipole +0.22 eV and work of separation 0.16 J/m², with a bare ionisation energy of 8.07 eV for HfZrO₄ and O–Te nearest across (its joined cell's furthest atom, of O, moved 0.50 Å; less sure, for a rearranged bare slab)"], "bonding": "shortest distance across 3.15 Å (O–Te, the film's atom first); contacts within 1.17 times their covalent radii and 0.7 Å of both atoms' shortest: none", "structure": {"cell_A": [[0.0, 7.175, 0.0], [-10.356, -3.587, 0.0], [0.0, 0.0, 57.6]], "symbols": "Te As Te Ge Te Ge Te Ge Te Ge Te As Te Te As Te Ge Te Ge Te Ge Te Ge Te As Te Te As Te Ge Te Ge Te Ge Te Ge Te As Te Te As Te Ge Te Ge Te Ge Te Ge Te As Te Te As Te Ge Te Ge Te Ge Te Ge Te As Te O O Zr Zr O O O O Hf Hf O O O O Zr Zr O O O O Hf Hf O O O O Zr Zr O O O O Hf Hf O O O O Zr Zr O O O O Hf Hf O O O O Zr Zr O O O O Hf Hf O O O O Zr Zr O O O O Hf Hf O O O O Zr Zr O O O O Hf Hf O O O O Zr Zr O O O O Hf Hf O O O O Zr Zr O O O O Hf Hf O O O O Zr Zr O O O O Hf Hf O O O O Zr Zr O O O O Hf Hf O O O O Zr Zr O O O O Hf Hf O O", "substrate_atoms": 65, "positions_from_the_learned_potential_A": [[-4.14, 0.0, 6.82], [-8.28, 2.39, 8.36], [-6.21, 1.2, 10.19], [-8.28, 0.0, 11.86], [-8.28, 2.39, 13.66], [-6.21, 1.2, 15.37], [-8.28, -0.0, 17.13], [-8.28, 2.39, 18.89], [-6.21, 1.2, 20.6], [-6.21, 3.59, 22.4], [-8.29, 2.37, 24.07], [-6.2, 1.21, 25.9], [-10.29, 3.57, 27.46], [-10.35, -3.59, 6.82], [-4.14, 2.39, 8.36], [-2.07, 1.2, 10.19], [-4.14, 0.0, 11.86], [-4.14, 2.39, 13.66], [-2.07, 1.2, 15.37], [-4.14, -0.0, 17.13], [-4.14, 2.39, 18.89], [-2.07, 1.2, 20.6], [-2.07, 3.59, 22.4], [-4.13, 2.35, 24.06], [-2.15, 1.26, 25.9], [-6.2, 3.61, 27.44], [-2.07, 3.59, 6.82], [-6.21, -1.2, 8.36], [-4.14, 4.78, 10.19], [-6.21, 3.59, 11.86], [-6.21, -1.2, 13.66], [-4.14, 4.78, 15.37], [-6.21, 3.59, 17.13], [-6.21, -1.2, 18.89], [-4.14, 4.78, 20.6], [-4.14, -0.0, 22.4], [-6.21, -1.17, 24.03], [-4.14, 4.8, 25.94], [-8.31, 0.01, 27.43], [-6.21, 3.59, 6.82], [-10.35, -1.2, 8.36], [-8.28, -2.39, 10.19], [-10.36, -3.59, 11.86], [-10.36, -1.2, 13.66], [-8.28, -2.39, 15.37], [0.0, 0.0, 17.13], [-10.36, -1.2, 18.89], [-8.28, -2.39, 20.6], [-8.28, -0.0, 22.4], [-0.01, 2.38, 24.04], [-8.31, -2.38, 25.97], [-2.14, 3.56, 27.45], [-8.28, 0.0, 6.82], [-2.07, 5.98, 8.36], [-10.35, 1.2, 10.19], [-2.07, 3.59, 11.86], [-2.07, 5.98, 13.66], [0.0, 4.78, 15.37], [-2.07, 3.59, 17.13], [-2.07, 5.98, 18.89], [-0.0, 4.78, 20.6], [-0.0, 7.17, 22.4], [-2.07, 5.98, 24.02], [-10.29, 1.24, 25.93], [-4.15, -0.03, 27.41], [-9.5, 3.54, 50.78], [-9.45, 0.12, 50.64], [-0.91, 3.61, 49.77], [-7.73, -0.0, 49.64], [-0.51, 1.86, 48.94], [-0.85, 5.33, 48.66], [-2.53, 3.49, 48.14], [-9.15, 0.13, 47.83], [-9.5, -1.85, 47.22], [-9.59, 1.86, 46.89], [-0.78, 2.39, 46.29], [-7.96, -1.66, 45.87], [-9.69, 3.72, 45.58], [-9.4, 0.7, 45.08], [-0.98, 3.63, 44.53], [-7.78, -0.1, 44.19], [-0.27, 1.93, 43.68], [-0.79, 5.22, 43.13], [-2.52, 3.42, 42.94], [-8.93, 0.13, 42.4], [-9.49, -1.9, 41.9], [-9.61, 1.84, 41.55], [-0.77, 2.45, 41.01], [-7.98, -1.66, 40.48], [-9.71, 3.71, 40.32], [-9.4, 0.7, 39.76], [-0.98, 3.63, 39.22], [-7.78, -0.1, 38.88], [-0.27, 1.93, 38.36], [-0.79, 5.22, 37.81], [-2.52, 3.42, 37.62], [-8.93, 0.13, 37.08], [-9.49, -1.9, 36.58], [-9.61, 1.84, 36.24], [-0.77, 2.46, 35.7], [-7.97, -1.66, 35.19], [-9.69, 3.71, 34.91], [-9.42, 0.63, 34.46], [-0.96, 3.63, 33.89], [-7.79, -0.09, 33.58], [-0.46, 1.89, 32.95], [-0.85, 5.27, 32.6], [-2.59, 3.48, 32.09], [-9.17, 0.06, 31.8], [-9.51, -1.82, 31.17], [-9.61, 1.79, 30.98], [-0.86, 1.89, 30.15], [-7.85, -1.89, 29.98], [-6.05, -0.05, 50.78], [-6.0, 3.71, 50.64], [-7.81, 3.61, 49.77], [-4.28, 3.59, 49.64], [-7.41, 1.86, 48.94], [-7.75, -1.85, 48.66], [-9.43, 3.49, 48.14], [-5.69, 3.71, 47.83], [-6.05, 1.74, 47.22], [-6.13, -1.73, 46.89], [-7.69, 2.39, 46.29], [-4.51, 1.93, 45.87], [-6.24, 0.13, 45.58], [-5.95, 4.28, 45.08], [-7.88, 3.63, 44.53], [-4.32, 3.49, 44.19], [-7.18, 1.93, 43.68], [-7.69, -1.96, 43.13], [-9.42, 3.42, 42.94], [-5.47, 3.72, 42.4], [-6.04, 1.69, 41.9], [-6.15, -1.75, 41.55], [-7.67, 2.45, 41.01], [-4.53, 1.92, 40.48], [-6.25, 0.13, 40.32], [-5.95, 4.28, 39.76], [-7.88, 3.63, 39.22], [-4.33, 3.49, 38.88], [-7.18, 1.93, 38.36], [-7.69, -1.96, 37.81], [-9.42, 3.42, 37.62], [-5.47, 3.72, 37.08], [-6.04, 1.69, 36.58], [-6.16, -1.74, 36.24], [-7.67, 2.46, 35.7], [-4.52, 1.92, 35.19], [-6.24, 0.12, 34.91], [-5.97, 4.22, 34.47], [-7.86, 3.62, 33.89], [-4.34, 3.49, 33.58], [-7.37, 1.89, 32.95], [-7.76, -1.91, 32.6], [-9.49, 3.48, 32.08], [-5.73, 3.64, 31.83], [-6.06, 1.77, 31.18], [-6.16, -1.81, 30.99], [-7.77, 1.9, 30.15], [-4.4, 1.73, 29.99], [-2.6, 3.54, 50.78], [-2.54, 0.12, 50.64], [-4.36, 0.02, 49.77], [-0.83, -0.0, 49.64], [-3.96, 5.45, 48.94], [-4.3, 1.74, 48.66], [-5.98, -0.1, 48.14], [-2.24, 0.13, 47.83], [-2.6, 5.32, 47.22], [-2.68, 1.86, 46.89], [-4.23, -1.2, 46.29], [-1.06, 5.52, 45.87], [-2.79, 3.72, 45.58], [-2.49, 0.7, 45.08], [-4.43, 0.04, 44.53], [-0.87, -0.1, 44.19], [-3.73, 5.52, 43.68], [-4.24, 1.63, 43.13], [-5.97, -0.16, 42.94], [-2.02, 0.13, 42.4], [-2.59, 5.28, 41.9], [-2.7, 1.84, 41.55], [-4.22, -1.13, 41.01], [-1.08, 5.51, 40.48], [-2.8, 3.71, 40.32], [-2.49, 0.7, 39.76], [-4.43, 0.04, 39.22], [-0.87, -0.1, 38.88], [-3.73, 5.52, 38.36], [-4.24, 1.63, 37.81], [-5.97, -0.16, 37.62], [-2.02, 0.13, 37.08], [-2.59, 5.28, 36.58], [-2.7, 1.84, 36.24], [-4.22, -1.13, 35.7], [-1.07, 5.51, 35.19], [-2.79, 3.71, 34.92], [-2.52, 0.63, 34.46], [-4.41, 0.04, 33.89], [-0.88, -0.09, 33.58], [-3.92, 5.48, 32.95], [-4.3, 1.68, 32.6], [-6.04, -0.11, 32.06], [-2.27, 0.06, 31.8], [-2.61, 5.36, 31.18], [-2.7, 1.8, 30.99], [-4.32, 5.46, 30.16], [-0.96, 5.29, 29.98]], "relaxed_positions_A": [[-4.14, 0.0, 6.82], [-8.28, 2.39, 8.36], [-6.21, 1.2, 10.19], [-8.28, 0.0, 11.86], [-8.28, 2.39, 13.66], [-6.21, 1.2, 15.37], [-8.28, 0.0, 17.13], [-8.28, 2.39, 18.89], [-6.21, 1.2, 20.6], [-6.21, 3.59, 22.4], [-8.29, 2.37, 24.12], [-6.19, 1.22, 25.89], [-10.24, 3.57, 27.5], [-10.35, -3.59, 6.82], [-4.14, 2.39, 8.36], [-2.07, 1.2, 10.19], [-4.14, 0.0, 11.86], [-4.14, 2.39, 13.66], [-2.07, 1.2, 15.37], [-4.14, 0.0, 17.13], [-4.14, 2.39, 18.89], [-2.07, 1.2, 20.6], [-2.07, 3.59, 22.4], [-4.14, 2.35, 24.11], [-2.17, 1.28, 25.91], [-6.18, 3.63, 27.46], [-2.07, 3.59, 6.82], [-6.21, -1.2, 8.36], [-4.14, 4.78, 10.19], [-6.21, 3.59, 11.86], [-6.21, -1.2, 13.66], [-4.14, 4.78, 15.37], [-6.21, 3.59, 17.13], [-6.21, -1.2, 18.89], [-4.14, 4.78, 20.6], [-4.14, 0.0, 22.4], [-6.21, -1.17, 24.06], [-4.13, 4.81, 25.98], [-8.34, 0.01, 27.46], [-6.21, 3.59, 6.82], [-10.35, -1.2, 8.36], [-8.28, -2.39, 10.19], [-10.36, -3.59, 11.86], [-10.36, -1.2, 13.66], [-8.28, -2.39, 15.37], [0.0, 0.0, 17.13], [-10.36, -1.2, 18.89], [-8.28, -2.39, 20.6], [-8.28, 0.0, 22.4], [-0.0, 2.39, 24.07], [-8.31, -2.36, 26.02], [-2.16, 3.55, 27.48], [-8.28, 0.0, 6.82], [-2.07, 5.98, 8.36], [-10.35, 1.2, 10.19], [-2.07, 3.59, 11.86], [-2.07, 5.98, 13.66], [0.0, 4.78, 15.37], [-2.07, 3.59, 17.13], [-2.07, 5.98, 18.89], [0.0, 4.78, 20.6], [0.0, 7.17, 22.4], [-2.07, 5.97, 24.03], [-10.26, 1.27, 25.94], [-4.12, -0.03, 27.42], [-9.51, 3.53, 50.78], [-9.46, 0.11, 50.64], [-0.92, 3.6, 49.77], [-7.74, -0.01, 49.64], [-0.51, 1.85, 48.94], [-0.86, 5.31, 48.66], [-2.54, 3.48, 48.14], [-9.16, 0.11, 47.83], [-9.51, -1.86, 47.22], [-9.6, 1.85, 46.89], [-0.79, 2.37, 46.29], [-7.97, -1.67, 45.87], [-9.7, 3.71, 45.58], [-9.41, 0.68, 45.08], [-0.99, 3.62, 44.54], [-7.79, -0.11, 44.19], [-0.28, 1.92, 43.68], [-0.8, 5.21, 43.13], [-2.53, 3.41, 42.94], [-8.94, 0.12, 42.4], [-9.5, -1.91, 41.9], [-9.62, 1.83, 41.55], [-0.78, 2.44, 41.01], [-7.99, -1.68, 40.48], [-9.72, 3.7, 40.32], [-9.41, 0.68, 39.77], [-0.99, 3.62, 39.22], [-7.79, -0.11, 38.88], [-0.28, 1.92, 38.36], [-0.8, 5.21, 37.81], [-2.53, 3.41, 37.62], [-8.94, 0.12, 37.08], [-9.5, -1.91, 36.58], [-9.62, 1.83, 36.24], [-0.78, 2.44, 35.7], [-7.99, -1.67, 35.21], [-9.7, 3.7, 34.92], [-9.43, 0.63, 34.48], [-0.97, 3.63, 33.87], [-7.8, -0.09, 33.57], [-0.44, 1.89, 32.98], [-0.85, 5.27, 32.62], [-2.58, 3.48, 32.1], [-9.19, 0.07, 31.82], [-9.5, -1.82, 31.16], [-9.6, 1.79, 30.95], [-0.86, 1.9, 30.19], [-7.85, -1.87, 30.01], [-6.06, -0.06, 50.78], [-6.01, 3.7, 50.64], [-7.82, 3.6, 49.77], [-4.29, 3.57, 49.64], [-7.42, 1.85, 48.94], [-7.76, -1.86, 48.66], [-9.44, 3.48, 48.14], [-5.7, 3.7, 47.83], [-6.06, 1.72, 47.22], [-6.14, -1.74, 46.89], [-7.7, 2.37, 46.29], [-4.52, 1.92, 45.87], [-6.25, 0.12, 45.58], [-5.96, 4.27, 45.08], [-7.89, 3.62, 44.54], [-4.33, 3.47, 44.19], [-7.19, 1.92, 43.68], [-7.7, -1.97, 43.13], [-9.43, 3.41, 42.94], [-5.48, 3.71, 42.4], [-6.05, 1.68, 41.9], [-6.16, -1.76, 41.55], [-7.68, 2.44, 41.01], [-4.54, 1.91, 40.48], [-6.26, 0.11, 40.32], [-5.96, 4.27, 39.77], [-7.89, 3.62, 39.22], [-4.34, 3.47, 38.88], [-7.19, 1.92, 38.36], [-7.7, -1.97, 37.81], [-9.43, 3.41, 37.62], [-5.48, 3.71, 37.08], [-6.05, 1.68, 36.58], [-6.17, -1.76, 36.24], [-7.68, 2.44, 35.7], [-4.53, 1.92, 35.21], [-6.25, 0.11, 34.93], [-5.98, 4.22, 34.48], [-7.87, 3.62, 33.88], [-4.35, 3.5, 33.58], [-7.35, 1.88, 32.99], [-7.76, -1.91, 32.62], [-9.49, 3.47, 32.08], [-5.75, 3.65, 31.85], [-6.05, 1.77, 31.17], [-6.15, -1.82, 30.98], [-7.75, 1.9, 30.19], [-4.41, 1.73, 30.01], [-2.61, 3.53, 50.78], [-2.55, 0.11, 50.64], [-4.37, 0.01, 49.77], [-0.84, -0.01, 49.64], [-3.97, 5.43, 48.94], [-4.31, 1.73, 48.66], [-5.99, -0.11, 48.14], [-2.25, 0.11, 47.83], [-2.61, 5.31, 47.22], [-2.69, 1.85, 46.89], [-4.24, -1.21, 46.29], [-1.07, 5.5, 45.87], [-2.8, 3.71, 45.58], [-2.5, 0.68, 45.08], [-4.44, 0.03, 44.54], [-0.88, -0.11, 44.19], [-3.74, 5.5, 43.68], [-4.25, 1.62, 43.13], [-5.98, -0.18, 42.94], [-2.03, 0.12, 42.4], [-2.6, 5.27, 41.9], [-2.71, 1.83, 41.55], [-4.23, -1.15, 41.01], [-1.09, 5.5, 40.48], [-2.81, 3.7, 40.32], [-2.5, 0.68, 39.77], [-4.44, 0.03, 39.22], [-0.88, -0.11, 38.88], [-3.74, 5.5, 38.36], [-4.25, 1.62, 37.81], [-5.98, -0.18, 37.62], [-2.03, 0.12, 37.08], [-2.6, 5.27, 36.58], [-2.71, 1.83, 36.24], [-4.23, -1.14, 35.7], [-1.08, 5.51, 35.21], [-2.79, 3.7, 34.93], [-2.52, 0.63, 34.48], [-4.42, 0.03, 33.87], [-0.89, -0.08, 33.57], [-3.9, 5.47, 32.99], [-4.3, 1.68, 32.62], [-6.04, -0.11, 32.08], [-2.29, 0.07, 31.81], [-2.6, 5.35, 31.17], [-2.7, 1.8, 30.97], [-4.31, 5.47, 30.2], [-0.97, 5.28, 30.01]], "largest_force_eV_per_A": 0.054}, "notes_on_the_results": {"warnings": ["Spin–orbit coupling may close or invert Ge₄As₂Te₇'s gap, so its edges may be out by a few tenths of an eV.", "HfZrO₄'s bare levels, and so the dipole, are those of its partly filled plane, and may be far from a real surface's. So may the line-up, where the crystals hardly bond.", "The comparison with measurements had no search of the whole zone, and took every spin–orbit shift from r²SCAN, so it doesn't test how the edges of Ge₄As₂Te₇ are found here."]}, "run_times": ["structure search with the learned potential PET-MAD and D3 (209 atoms): 454 s on 16 vCPUs (Intel Xeon).", "r²SCAN+rVV10 potentials and edges of a bulk crystal in our DFT code, 2 runs (12 to 13 atoms): 8 to 9 s each on 16 vCPUs (AMD EPYC).", "HSE06 band edges of a bulk crystal in our DFT code, 2 runs (12 to 13 atoms): 15 to 43 s each on 16 vCPUs (AMD EPYC, Intel Xeon).", "r²SCAN+rVV10 relaxation of a slab in our DFT code, 5 runs (65 to 209 atoms): 98 to 3,810 s each on 16 vCPUs (Intel Xeon).", "r²SCAN+rVV10 single point of a slab in our DFT code, 5 runs (65 to 209 atoms): 95 to 973 s each on 16 vCPUs (Intel Xeon).", "HSE06 band edges of Ge₄As₂Te₇, at listed points and over the zone, in our DFT code (13 atoms): 103 s on 16 vCPUs (AMD EPYC).", "HSE06 band edges of Ge₄As₂Te₇ over the zone, without and with spin–orbit coupling, each started from r²SCAN, in our DFT code (13 atoms): 436 s on 16 vCPUs (Intel Xeon).", "HSE06 band edges of HfZrO₄, at listed points and over the zone, in our DFT code (12 atoms): 19 s on 16 vCPUs (AMD EPYC)."]}